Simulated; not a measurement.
{"what": "One H atom of 25 eV hits a rearranged form of amorphous Si₃N₄ with NH₂ and NH, along the normal, as an ion from a plasma would", "aimed_at": "point 1 of an evenly scattered sequence", "series": "Other records change one of the energy, the projectile, the angle, the aim and the surface.", "method": "Born–Oppenheimer dynamics on r²SCAN forces from plane-wave PAW DFT in VASP, at a cutoff of 400 eV, with the PAW files Si_GW, N_GW_new and H_GW, the Γ point, Gaussian smearing of 0.08 eV and no dipole correction. Our script moved the atoms by velocity Verlet, with a varying time step. The slab was relaxed in r²SCAN, to forces of 0.04 eV/Å, and starts at rest, with no thermal or zero-point motion. The H arrives as a neutral atom with 25 eV far from the surface, and stands for an ion that has been neutralised on its way in. It starts spin-polarised, and the total spin is free to change. The atoms at the slab's back are on weak springs, with friction and a mass of at least 16 daltons, so that they take up the shock as a deep solid would. Atoms over 6.1 Å to the side of the first contact have a weaker friction, which takes up what would have spread sideways, unless the projectile has touched them or they're off their sites. Spin-polarised states are tried as atoms come loose. They're also tried every 70 steps while a bond is broken. If a trial's state is lower, and the atom or group that gains the moment is loose, that gets the difference back as motion, having been pulled back by too high a state. Otherwise the difference is lost. Whatever comes clear of the slab is taken out of the cell, and its energy is corrected for the rest of its way by calculating it and the slab apart. The run ends 60 fs after the last atom had 1 eV or was on its way out, or at a limit of time or steps. It goes on for up to 510 fs after the hardest collision while a halogen, or a projectile heavier than He, is driven in and most of the energy is potential, since it may then rebound. If a bond has changed, an atom other than H is over 2 Å from its place, or the slab has gained or lost an atom, it's then relaxed with its back held, which is a sudden quench. Any fall to another spin state that VASP made by itself, between trials, counts in the total's error.", "surface": "The slab was cut from a glass that learned NEP potentials quenched from the melt, and that r²SCAN+rVV10 relaxed to zero stress. Its lower part is held, and the cut bonds there are capped with H. The learned PET-MAD-S 1.6 annealed both the glass and the slab's top, and r²SCAN+rVV10 then chose among several forms. This is one patch of 1.2 nm² of one glass, whose sites differ from each other and from other patches'. Its top has tetrahedra that share an edge, which may be unusually reactive. All that, and any count in its name, describes the surface as it was first made. A further search with nothing added, on learned potentials and then in DFT, found a rearranged form, which is the start here. Its energy against the first, in eV a cell, is -0.89 in r²SCAN+rVV10, -1.07 in RPBE and -0.80 in rev-vdW-DF2. Back bonds broken: 3 Si–N. New ones: 2 Si–N. It has 2 more NH and 1 fewer NH₂. Pairs of tetrahedra that share an edge, which may be unusually reactive: 6, against 5 at first. A real surface needn't have this form. For this impact it was repeated sideways, to 2 times the area. The cell is Si₆₂N₉₂H₅₆, over 233 Å², and 10.2 Å thick. Here only 54 atoms count as its back, and the rest are free.", "known_errors": "This is one trajectory, and no yield or mean. The first collision changes smoothly with the aim and the energy, but what leaves and what damage stays can change wholly with a shift of a few tenths of an Å, as a real surface's vibrations would bring. The surface is undamaged, where one under a plasma is soon disordered. The electrons stay in their ground state, so an ion's neutralisation energy and any heating of the electrons are left out. Along the part of its path that lies no more than 1 Å outside the slab, Lindhard and Scharff's formula puts the projectile's loss to them at 5.1 eV (20% of its energy), which is only a rough guide for so slow an atom, and ignores the slab's gap, which should lessen it. The usual cells' sizes and frictions were tested with the learned potential NEP89 and a ZBL repulsion, on 780 impacts of Ar at 25 to 75 eV on 13 surfaces, against cells of about 800 to 1,500 atoms, which for the amorphous ones were wider but no deeper. The projectile's fate was the same in 97%, and the energy that it kept differed by a mean 0.4% of the impact's. Where either cell lost an atom off its top, both lost as many in about 70%. The counts of broken bonds differed by 28% of their mean. This sort of impact hasn't been checked against measurements.", "depths": "Depths count down from the host's top, which is the highest atom of its own elements in the slab at rest, outside any loose molecule, and are negative above that. Bonds are judged by distance.", "first_atoms_near_the_line_of_flight_in_r²SCAN": [{"atom": "N", "depth_Å": 4.2, "off_the_line_by_Å": 1.12, "bonded_to": "3 Si", "its_shortest_bond_Å": 1.69, "Bader_charge_e": -2.3}, {"atom": "Si", "depth_Å": 5.21, "off_the_line_by_Å": 0.41, "bonded_to": "4 N", "its_shortest_bond_Å": 1.74, "Bader_charge_e": 3.04}, {"atom": "N", "depth_Å": 4.34, "off_the_line_by_Å": 1.95, "bonded_to": "3 Si", "its_shortest_bond_Å": 1.72, "Bader_charge_e": -2.29}, {"atom": "N", "depth_Å": 5.55, "off_the_line_by_Å": 1.71, "bonded_to": "3 Si", "its_shortest_bond_Å": 1.75, "Bader_charge_e": -2.29}], "outcome_in_r²SCAN": "The H goes right through the slab, and keeps 21.31 eV (85.3% of its energy). Nothing else leaves within 94 fs. No bond is left broken or new.", "the_trajectory_in_r²SCAN": {"fs": 94, "steps": 304, "its_closest_approaches_Å": {"H": 1.54, "N": 0.83, "Si": 0.78}, "what_came_clear": [{"what": "H", "through": "the back", "clear_after_fs": 34, "kinetic_energy_far_away_eV": 21.31, "degrees_from_the_normal": 22, "turned_by_degrees": 22, "cost_of_the_rest_of_its_way_when_taken_out_eV": 0.02}], "greatest_kinetic_energy_of_one_of_the_slab's_atoms_eV": {"Si": {"in_the_trajectory": 1.75, "from_a_head-on_collision_of_two_free_atoms": 3.34}, "N": {"in_the_trajectory": 0.45, "from_a_head-on_collision_of_two_free_atoms": 6.26}, "H": {"in_the_trajectory": 0.16, "from_a_head-on_collision_of_two_free_atoms": 25.0}}, "where_the_energy_is_at_the_end_eV": {"the_motion_of_all_that_left": 21.32, "the_motion_of_all_that_stayed": 1.2, "potential_energy": 1.15, "taken_up_by_friction": 1.09, "lost_by_the_total's_error": 0.24}, "some_steps": {"columns": ["fs", "the projectile's depth, Å", "its kinetic energy, eV", "its nearest atom, Å", "the slab's kinetic energy, eV", "the potential energy, eV"], "rows": [[0.1, -0.89, 25.02, "H 2.87", 0.0, -0.02], [1.0, -0.26, 25.03, "H 2.49", 0.0, -0.03], [2.0, 0.37, 25.03, "H 2.22", 0.0, -0.03], [2.9, 1.0, 25.03, "H 2.12", 0.0, -0.04], [3.8, 1.63, 25.04, "H 2.20", 0.0, -0.05], [4.7, 2.26, 25.05, "N 2.24", 0.0, -0.06], [5.6, 2.89, 24.85, "N 1.73", 0.0, 0.13], [6.5, 3.52, 24.04, "N 1.32", 0.01, 0.93], [8.5, 4.64, 6.47, "Si 0.78", 0.51, 18.14], [13.1, 4.67, 20.12, "N 0.86", 1.68, 3.09], [20.0, 5.81, 20.42, "Si 1.53", 0.83, 3.59], [26.2, 7.59, 16.4, "Si 1.14", 0.95, 7.4], [33.6, 11.62, 21.33, "H 3.02", 1.27, 1.82], [74.0, null, null, null, 1.26, 1.28]]}}, "the_hardest_collision": {"about": "The step with the greatest force on the projectile, before anything had left. Its potential energy counts from the slab at rest and the projectile far away, and is a single point in each method on r²SCAN's structures.", "fs": 8.5, "depth_Å": 4.64, "nearest_atom": "Si", "distance_Å": 0.78, "r²SCAN_force_eV_per_Å": 70.4, "the_projectile's_kinetic_energy_eV": 6.47, "potential_energy_eV": {"r²SCAN": 18.14, "r²SCAN+rVV10": 18.12, "PBEsol": 17.98, "RPBE": 18.35}, "the_methods'_spread": "0.37 eV, which is 1% of the impact's energy"}, "starting_structure": {"about": "36 atoms at and beneath the first contact, relaxed in r²SCAN. All places are in Cartesian Å, with x and y from the aim, and z from the host's top. The line of flight crosses x = y = 0 at z = 2.73.", "cell": [[-10.136, 10.854, 0.0], [-11.321, -10.854, 0.0], [0.0, 0.0, 24.2]], "r²SCAN_gap_on_these_k-points_eV": 4.22, "atoms": ["H 2.81 3.44 0.73", "H -4.10 -1.17 -0.88", "H 0.13 2.11 -1.05", "H 3.26 -2.44 -1.13", "H 2.00 -3.48 -1.36", "N 1.08 2.17 -1.40", "N -4.95 -1.18 -1.43", "Si 2.14 3.57 -1.51", "N 2.59 -2.79 -1.81", "H 0.64 -5.15 -2.11", "H 2.24 -0.89 -2.41", "H -0.08 3.54 -2.60", "N 3.00 2.65 -2.66", "N -1.04 3.28 -2.77", "Si 1.78 1.47 -2.84", "N 2.47 -0.06 -2.98", "H -0.92 -2.07 -3.08", "Si 3.33 -3.29 -3.30", "N -3.11 1.97 -3.31", "N 4.36 -1.90 -3.72", "Si -2.58 -3.54 -3.79", "Si -1.45 1.96 -3.83", "N -1.50 -2.26 -3.88", "Si 3.82 -0.27 -4.04", "N -3.81 -0.68 -4.13", "N -1.09 0.29 -4.20", "N 1.95 -3.86 -4.32", "N 0.97 1.69 -4.34", "Si -4.18 1.04 -4.34", "Si -2.19 -0.91 -4.63", "Si 0.33 0.25 -5.21", "Si 0.52 3.04 -5.36", "N -1.15 2.70 -5.42", "N 1.17 -1.24 -5.55", "Si 1.42 -2.96 -5.74", "N 0.00 0.63 -6.90"]}, "run_times": ["r²SCAN relaxation in VASP (210 atoms): 3,428 s on 32 vCPUs (Intel Xeon).", "single points of a free atom or molecule in VASP, in several spin states (r²SCAN) (1 atoms): 30 s on 16 vCPUs (AMD EPYC).", "a leg of a r²SCAN trajectory in VASP, 6 runs (211 atoms): 3,763 to 7,431 s each on 32 vCPUs (AMD EPYC, Intel Xeon).", "single points in VASP (r²SCAN, r²SCAN+rVV10, PBEsol, RPBE), 2 runs (210 to 211 atoms): 425 to 956 s each on 32 vCPUs (AMD EPYC, Intel Xeon).", "single points of a free atom or molecule in VASP, in several spin states (r²SCAN, r²SCAN+rVV10, PBEsol, RPBE) (1 atoms): 65 s on 16 vCPUs (AMD EPYC).", "r²SCAN single point in VASP, with Bader's charges by critic2 (210 atoms): 296 s on 32 vCPUs (AMD EPYC)."]}